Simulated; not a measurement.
{"property": "segregation of a dopant, solute or vacancy to a planar fault", "host": "SiC", "host_structure": "4H", "fault": "triple Shockley stacking fault (5,3) on (0 0 0 1)", "guest": "Al on a site of C, at a charge of −1", "series": ["Guests on sites of C at the triple Shockley stacking fault (5,3) on (0 0 0 1) in 4H-SiC"], "definition": "A segregation energy is that of the cell with the guest at a site, less that with it at the reference, 13.5 Å from the fault's middle. A negative one means that the fault binds the guest. The fault's numbers are Zhdanov's, counted towards the Si face. The cell has a uniform background of opposite charge, and no free carriers. The record is for this charge alone, which needn't be the stable one. The fault is polar: in r²SCAN an electron's potential energy steps by −0.251 eV across it, as the height rises towards the cation face. So a negative guest lies 0.251 eV higher anywhere below the fault, until free carriers screen the step. Its energies are shifted to count from the crystal on the other side, with the repeated cell's own field taken out. Every method takes r²SCAN's step, so they agree more than they otherwise would. The perfect crystal has two unlike sites, and the reference is the lower, which is cubic. Far from the fault the hexagonal one lies 0.053 eV higher in r²SCAN, and that much of such a site's energy isn't the fault's doing.", "method": "r²SCAN in VASP 6.6.1, with plane waves and PAW, in a fixed periodic cell of 288 sites, in which the faults lie 30 Å apart and the guest 10.7 Å from its images. The learned potential PET-MAD, which knows no charge, relaxed 24 starts, with the guest or its neighbours pushed off each site. r²SCAN relaxed every atom, from each ideal site, shaken and without symmetry. It took the PAW files C, Si and Al, and our own optimiser moved the atoms. Any Bader charges are critic2's, on VASP's grid, and any moments are within the PAW spheres. The plane waves had a cutoff of 500 eV, with Gaussian smearing of 0.01 eV, and energies are taken to zero width. The k-mesh was 2×2×1, shifted off Γ. Each final structure was run with and without spin, unless it had closed shells and a gap of over 0.4 eV, and the lower state kept. HSE06 and PBEsol repeated the main sites as single points on r²SCAN's structures, at 500 and 500 eV. The structures were scaled by 1.001 for PBEsol, which brings the pure host to that functional's own volume. HSE06 began from r²SCAN's spin, at the one k-point (¼, ¼, ¼) and with a coarser grid for the orbitals, and its energies add r²SCAN's change from those to its own mesh and grid. There is no spin–orbit coupling, and no vibration or temperature. Neighbours are listed out to 2.30 Å, or to 1.22 times the nearest one's distance if that is more. The clean fault's and the perfect crystal's values are from smaller cells, with their own meshes and cutoffs. VASP's warning BRMIX is harmless where it comes from starting a charged cell with neutral atoms' densities.", "known_errors": "No segregation energy has been checked against a measurement. Wider or longer cells moved ten guests' energies by 0.003 eV (3%) on average, and at most by 0.019. A search with about three times the starts, and harder shakes, changed one of 32 cases drawn at random by over 0.01 eV: an interstitial H, by 0.08. None of those guests had a lone pair. Any checks and tests that are quoted were made in another program, our DFT code, on like cells. On 33 cases in semiconductors, the two programs' segregation energies differed on average by 0.005 eV (2%) in r²SCAN and 0.004 (2%) in HSE06, and at most by 0.04 of 1.5 eV.", "segregation_energy_on_the_site_nearest_the_fault's_middle_eV": {"r2SCAN": 0.01, "HSE06": 0.006, "PBEsol": 0.001}, "agreement": "Every method is within 0.01 of zero.", "sites": [{"height_ang": 0.94, "segregation_energy_eV": {"r2SCAN": 0.01, "HSE06": 0.006, "PBEsol": 0.001}, "r2SCAN": {"without_the_guest": {"stacking": "cubic", "neighbours_ang": "4 Si at 1.885"}, "neighbours_ang": "4 Si at 2.178", "move_off_the_site_ang": 0.03, "bader_charge_e": 1.9, "gap_on_a_mesh_that_misses_the_band_edges_eV": 1.0}}, {"height_ang": -1.58, "segregation_energy_eV": {"r2SCAN": 0.11, "HSE06": 0.094, "PBEsol": 0.105}, "r2SCAN": {"without_the_guest": {"stacking": "cubic", "neighbours_ang": "3 Si at 1.883, 1 Si at 1.888"}, "neighbours_ang": "3 Si at 2.176, 1 Si at 2.183", "move_off_the_site_ang": 0.01, "bader_charge_e": 1.9, "gap_on_a_mesh_that_misses_the_band_edges_eV": 1.01}}, {"height_ang": 3.46, "segregation_energy_eV": {"r2SCAN": 0.061}, "r2SCAN": {"without_the_guest": {"stacking": "hexagonal", "neighbours_ang": "3 Si at 1.883, 1 Si at 1.893"}, "neighbours_ang": "3 Si at 2.175, 1 Si at 2.206", "move_off_the_site_ang": 0.01, "bader_charge_e": 1.9, "gap_on_a_mesh_that_misses_the_band_edges_eV": 0.84}}, {"height_ang": -4.09, "segregation_energy_eV": {"r2SCAN": 0.158}, "r2SCAN": {"without_the_guest": {"stacking": "cubic", "neighbours_ang": "3 Si at 1.883, 1 Si at 1.888"}, "neighbours_ang": "3 Si at 2.177, 1 Si at 2.183", "move_off_the_site_ang": 0.0, "bader_charge_e": 1.9, "gap_on_a_mesh_that_misses_the_band_edges_eV": 0.96}}, {"height_ang": 13.52, "role": "the reference", "stands_at_eV": 0.0, "r2SCAN": {"without_the_guest": {"stacking": "cubic", "neighbours_ang": "4 Si at 1.885"}, "neighbours_ang": "4 Si at 2.175", "move_off_the_site_ang": 0.01, "bader_charge_e": 1.9, "gap_on_a_mesh_that_misses_the_band_edges_eV": 0.65}}, {"height_ang": -14.15, "segregation_energy_eV": {"r2SCAN": 0.304}, "r2SCAN": {"without_the_guest": {"stacking": "hexagonal", "neighbours_ang": "3 Si at 1.883, 1 Si at 1.892"}, "neighbours_ang": "3 Si at 2.173, 1 Si at 2.201", "move_off_the_site_ang": 0.01, "bader_charge_e": 1.9, "gap_on_a_mesh_that_misses_the_band_edges_eV": 0.62}}], "clean_fault_r2SCAN": {"energy_mJ_per_m2": -3.8, "expansion_along_the_normal_ang": -0.014, "volume_for_each_site_ang3": 10.31}, "perfect_crystal_r2SCAN": {"space_group": "P6_3mc (186)", "unstrained_cell_to_which_the_indices_refer": {"a_ang": 3.076, "b_ang": 3.076, "c_ang": 10.071, "alpha": 90.0, "beta": 90.0, "gamma": 120.0}, "bulk_modulus_at_fixed_shape_and_sites_GPa": 228, "unstrained_gap_on_its_own_denser_mesh_eV": 2.61}, "structures_r2SCAN": {"about": "The atoms are those nearest the guest, in Å from it, with z along the fault's normal.", "cell_ang": [[9.228, -5.328, 0.0], [0.0, 10.655, 0.0], [-1.538, -0.888, 30.199]], "at_a_height_of_0.94_ang": ["Al 0.000 0.000 0.000", "Si 0.000 0.000 -2.177", "Si -1.767 1.020 0.762", "Si 0.000 -2.041 0.762", "Si 1.767 1.020 0.762", "Si -0.001 -0.001 3.157", "C -1.595 -0.921 -2.578", "C 1.596 -0.921 -2.578", "C 0.000 1.843 -2.578", "C 1.583 2.748 0.035", "C 3.172 -0.003 0.035", "C 1.589 -2.746 0.035", "C -3.172 -0.004 0.035", "C -1.583 2.748 0.035", "C -1.590 -2.745 0.035", "C 1.588 0.917 2.646", "C -1.589 0.916 2.646", "C -0.001 -1.835 2.646"], "at_the_reference": ["Al 0.000 0.000 0.000", "Si -0.001 -0.001 -2.173", "Si -1.769 1.022 0.747", "Si 0.000 -2.043 0.747", "Si 1.770 1.022 0.747", "Si 0.001 0.000 3.138", "C 1.584 2.748 0.015", "C 3.172 -0.002 0.015", "C -1.588 -2.746 0.015", "C 1.588 -2.746 0.015", "C -3.172 -0.003 0.015", "C -1.584 2.748 0.015", "C -0.001 1.835 -2.593", "C 1.589 -0.919 -2.593", "C -1.591 -0.919 -2.593", "C -1.589 0.918 2.630", "C 0.001 -1.835 2.630", "C 1.591 0.918 2.630"]}, "run_times": ["r²SCAN relaxation of the perfect crystal, in VASP (8 atoms): 614 s on 16 vCPUs (AMD EPYC).", "r²SCAN relaxation of a fault, with single points of it and of the perfect crystal, in VASP, 2 runs (24 to 48 atoms): 585 to 2,014 s each on 32 vCPUs (AMD EPYC, Intel Xeon).", "a search of a guest's sites and forms on the learned potential PET-MAD (288 atoms): 198 s on 16 vCPUs (Intel Xeon).", "r²SCAN runs of the wide cell without a guest, in VASP, 2 runs (288 atoms): 1,087 to 6,563 s each on 32 vCPUs (AMD EPYC).", "r²SCAN relaxation and single point of a guest at one site, in VASP, 6 runs (288 atoms): 3,214 to 5,152 s each on 32 vCPUs (AMD EPYC, Intel Xeon).", "HSE06 single points on r²SCAN's structures, in VASP, 3 runs (288 atoms): 2,397 to 3,406 s each on 32 vCPUs (AMD EPYC).", "PBEsol search for the perfect crystal's volume, in VASP (8 atoms): 41 s on 16 vCPUs (AMD EPYC).", "PBEsol single points on r²SCAN's structures, in VASP, 3 runs (288 atoms): 370 to 1,837 s each on 32 vCPUs (AMD EPYC)."]}